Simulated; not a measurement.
{"formula": "La2Pt2Ga", "space_group": "Cmmm", "property": "orbital make-up of the electronic states", "method": {"name": "r²SCAN, with Löwdin's projections of the states", "program": "our DFT code", "known_error": "In our tests on 61 crystals, our DFT code and VASP agreed within 0.05 eV on a centre and 1 point on a share nine times in ten, but another choice of orbitals often changes a share by 10 to 60% of itself, and typically moves a centre by 0.1 eV, or by 0.3 for an early metal's d and 0.7 for a metal's p."}, "notes": ["Our DFT code projects the states on free atoms' orbitals, made orthogonal by Löwdin's method, and our own script averages over energy, so counts and shares are approximate.", "A shell's centre is the mean energy of the middle 80% of its filled states, over all its element's atoms, and its marks are the means around their 10% and 90% points. Its count includes its share of the bonds, so a formally empty shell has one too.", "Energies are from the Fermi level, and states are counted down to −12 eV, or −17 for La 5d, Ga 4s and Ga 4p. A shell may have gaps between its marks, so its centre is a mean and needn't be a level. Weight in a distant band can pull a mark far out, and the centre too.", "Densities of states are of both spins, and are converged to about 5%, except beside narrow peaks and in dips. Those at the Fermi level are averaged over about 0.1 eV, so beside a steep edge they take in its tail.", "The rest of the states lies in shells that aren't named, such as most elements' outer s, or in no orbital, as between the atoms. Most metals' empty p shells aren't projected on, so their neighbours' counts and shares take in part of that weight.", "The d shell of La is wide enough to take in part of the neighbours' states, so its weight in the filled states and at the Fermi level can be too high.", "The f shell of La is empty in the free atom, so its count is mixed in from other states, and its weight in the filled states and at the Fermi level depends much on the projection.", "These states are calculated without spin–orbit coupling, which would split Pt 5d."], "values": {"filled_shells": {"La 5d": {"electrons_per_atom": 2.1, "centre_eV": -2.78, "lower_mark_eV": -5.5, "upper_mark_eV": -0.3}, "La 4f": {"electrons_per_atom": 0.2, "centre_eV": -2.29, "lower_mark_eV": -4.3, "upper_mark_eV": -0.3}, "Pt 5d": {"electrons_per_atom": 8.9, "centre_eV": -3.47, "lower_mark_eV": -4.5, "upper_mark_eV": -2.1}, "Ga 4s": {"electrons_per_atom": 1.3, "centre_eV": -6.21, "lower_mark_eV": -7.2, "upper_mark_eV": -2.5}, "Ga 4p": {"electrons_per_atom": 2.0, "centre_eV": -1.92, "lower_mark_eV": -4.6, "upper_mark_eV": -0.3}}, "states_at_the_fermi_level_per_eV_per_atom": 0.62, "mean_states_per_eV_per_atom_in_ranges_from_the_fermi_level": {"−1.5 to 0 eV": 0.55, "−0.3 to 0 eV": 0.61, "0 to 0.3 eV": 0.55, "0 to 1.5 eV": 0.71}, "shares_at_the_fermi_level_percent": {"La 5d": 53, "Ga 4p": 19, "Pt 5d": 9, "La 4f": 6, "Ga 4s": 1, "the rest": 12}, "states_at_the_fermi_level_per_eV_per_atom_of_its_element": {"La 5d": 0.83, "La 4f": 0.087, "Pt 5d": 0.15, "Ga 4s": 0.021, "Ga 4p": 0.58}}, "structure": {"cell": {"a": 4.216, "b": 14.546, "c": 3.941}, "sites": [["La", "4i", 0, 0.131, 0], ["Pt", "4j", 0, 0.3191, 0.5], ["Ga", "2c", 0.5, 0, 0.5]], "relaxed_in": "r²SCAN", "starting_structure": "a guess, made by putting other elements into a known structure and scaling its cell"}, "ground_state": {"method": "r²SCAN", "program": "our DFT code", "energy_above_hull_meV_per_atom": 86, "magnetic_order": "none"}, "notes_on_the_results": {"notes": ["Within 1.5 eV of the Fermi level the density of states, per eV and atom and averaged over about 0.1 eV, is highest (1.03) at the upper end of that range. Within 1.5 eV of the Fermi level it is lowest (0.44) at the lower end of that range."]}, "run_times": {"this_property": ["Our DFT code, r²SCAN single point with density of states (5 atoms, 9×9×9 k-mesh, 4,352-point k-mesh for the density of states): 21 s on 16 vCPUs (AMD EPYC)."]}}